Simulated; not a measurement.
{"series": "Adsorption of compounds of Ga on bare NiSi(010), in the setting Pnma, whose b is the shortest axis", "what_changes": "the ligands", "about": "These values are gathered from the members' own records, and the series may have further members that aren't given here. A pair of members is compared in the methods that have both. The methods disagree on it if two put it in opposite orders, each by more than any stated margin, and it's otherwise too close to tell if one is within that margin. Signs are counted likewise. A percentage is null where the mean size is within the margin. Agreement between methods doesn't show that they're right.", "quantities": [{"quantity": "adsorption energy, in eV", "methods_and_checks": ["Plane-wave PAW DFT, with one adsorbate in a periodic slab's cell. A learned potential proposed the poses, r²SCAN+rVV10 relaxed the best, and the other functionals took its lowest structure, which they relaxed again on metals and left as it was elsewhere, so another form may be lower in them. Each value is for the lowest structure found in which the adsorbate stays whole, counted from the clean slab and the free adsorbate, and is negative for binding. A member that reacted in every start, or in effect in its lowest structure, is missing. Reactions weren't searched for and no barrier was calculated, so a member with no remark on a lower product may be only metastable too. Members can also differ in their cell, as each one's coverage shows, and unlike surfaces in their slab's thickness and in how fully they're ended."], "members": [{"member": "GaCl3", "note": "0.9 per nm²; Ga bonded to the surface's Si at 2.40 Å, with 1 Ga–Cl bond much stretched; counted from a metastable form of the clean slab; counted from the monomer, though its vapour can be largely dimers; the search also met a lower product of a reaction, at -3.02 eV in r²SCAN+rVV10; its class is unchecked against measurements; its own record has a doubt", "r²SCAN+rVV10": -2.85, "rev-vdW-DF2": -2.53}, {"member": "GaMe3", "note": "0.9 per nm²; Ga bonded to the surface's Ni at 2.50 Å; counted from a metastable form of the clean slab; the search also met a lower product of a reaction, at -2.81 eV in r²SCAN+rVV10; its class is unchecked against measurements; its own record has a doubt", "r²SCAN+rVV10": -1.14, "rev-vdW-DF2": -0.89}, {"member": "GaEt3", "note": "0.9 per nm²; Ga bonded to the surface's Ni at 2.45 Å, with 1 Ga–C bond much stretched; counted from a metastable form of the clean slab; the search also met a lower product of a reaction, at -3.49 eV in r²SCAN+rVV10; its class is unchecked against measurements; its own record has a doubt", "r²SCAN+rVV10": -1.59, "rev-vdW-DF2": -1.33}], "agreement": {"margin": 0.05, "rev-vdW-DF2 against r²SCAN+rVV10": {"on_each_member's_sign": {"agree": 3, "disagree": 0}, "on_each_pair's_order": {"agree": 3, "disagree": 0}, "mean_difference": 0.277, "mean_absolute_difference_as_percent_of_the_mean_size": 14.9, "mean_absolute_difference_in_changes_between_members_as_percent_of_their_mean_size": 4.1}}}]}